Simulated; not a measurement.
{"formula": "ZrAs8O18", "space_group": "C2/c", "property": "effective masses", "method": {"name": "r²SCAN without spin–orbit coupling or phonons, as the bare bands' conductivity masses, averaged over each edge's carriers at 300 K", "program": "The DFT code and BoltzTraP2 26.3.1", "known_error": "In our tests against HSE06 with spin–orbit coupling, r²SCAN's mean masses were 8% off for the electrons of 12 semiconductors and 13% off for the holes of nine, which were mostly too light."}, "notes": ["A carrier's mass is the harmonic mean over directions.", "The distance to the next band is the least at one k-point, among the states within 0.1 eV of the edge.", "Coordinates of k are in the reciprocal axes of the conventional cell.", "The remaining notes are on the crystal's structure and ground state.", "The gap in r²SCAN is typically 20 to 30% too narrow, by our tests."], "structure": {"cell": {"a": 17.945, "b": 4.902, "c": 17.152, "beta": 98.39}, "sites": [["Zr", "4e", 0, 0.208, 0.25], ["As", "8f", 0.0029, 0.284, 0.6002], ["As", "8f", 0.1249, 0.302, 0.4823], ["As", "8f", 0.143, 0.293, 0.7743], ["As", "8f", 0.1948, 0.3333, 0.1363], ["O", "8f", 0.0355, 0.026, 0.8565], ["O", "8f", 0.046, 0.4605, 0.1535], ["O", "8f", 0.067, 0.1385, 0.547], ["O", "8f", 0.0687, 0.3882, 0.9721], ["O", "8f", 0.0901, 0.4649, 0.3074], ["O", "8f", 0.0991, 0.0278, 0.7277], ["O", "8f", 0.1953, 0.434, 0.5562], ["O", "8f", 0.2027, 0.1949, 0.8573], ["O", "8f", 0.2062, 0.4132, 0.7156]], "relaxed_in": "r²SCAN", "starting_structure": "a guess, made by putting other elements into another crystal's structure, and relaxing or resizing it with learned potentials"}, "values": {"electron_mass_mₑ": 1.9, "electron_masses_by_direction_mₑ": {"along b": 0.76, "along c": 4.6, "normal to the bc plane": 29}, "electron_density_of_states_mass_mₑ": 3.6, "effective_density_of_conduction_states_at_300_K_per_cm3": 1.7e+20, "conduction_bottom_at": "near k = (0, 0.5, 0)", "distance_to_the_next_conduction_band_eV": 0.0, "hole_mass_mₑ": 2.4, "hole_masses_by_direction_mₑ": {"at 19° from c": 1.7, "at 19° from the normal to the bc plane": 2.6, "along b": 3.6}, "hole_density_of_states_mass_mₑ": 2.3, "effective_density_of_valence_states_at_300_K_per_cm3": 8.8e+19, "valence_top_at": "Γ", "distance_to_the_next_valence_band_eV": 0.0}, "ground_state": {"method": "r²SCAN", "program": "dft", "energy_above_hull_meV_per_atom": 0, "magnetic_order": "none"}, "run_times": {"this_property": ["r²SCAN single point with band energies, 6 runs (54 atoms, 15 k-points): from 18 s (bands at 28 k-points) to 3.6 min (bands at 320 k-points) on 16 vCPUs (AMD EPYC), summing to 10 min.", "BoltzTraP2, band interpolation and Boltzmann transport (54 atoms, 8 bands, 544 irreducible k-points): 13 s on 4 vCPUs (AMD EPYC).", "Together these used 2.8 vCPU-hours."]}}